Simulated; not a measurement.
{"series": "Ordered monolayers: R = octadecyl; diamond(111), with one H on each top C atom; 3.65 molecules per nm²", "what_changes": "the head", "about": "These values are gathered from the members' own records, and the series may have further members that aren't given here. A pair of members is compared in the methods that have both. The methods disagree on it if two put it in opposite orders, each by more than any stated margin, and it's otherwise too close to tell if one is within that margin. Signs are counted likewise. A percentage is null where the mean size is within the margin. Agreement between methods doesn't show that they're right.", "quantities": [{"quantity": "the energy of the equation, per molecule, in eV", "methods_and_checks": ["Plane-wave PAW DFT in VASP 6.6.1, at 0 K with no vibrations. rev-vdW-DF2 relaxed the structures, and r²SCAN+rVV10, optB88-vdW and BEEF-vdW are single points on those. These calculations missed our marks against measured monolayers, as their changes of work function are off by 69 to 87%, mostly too negative, and their energies are unchecked. A second, harder search of 55 random layers found a packing over 0.1 eV lower for 3 of them, by up to 0.3 eV (16%). It moved their changes of work function, which depend strongly on the packing, by about 0.14 eV (12%) on average, and by up to 1.6 eV."], "members": [{"member": "C–H* + R–CH=CH₂ → C–CH₂CH₂R*", "rev-vdW-DF2": -1.69, "r²SCAN+rVV10": -1.75, "optB88-vdW": -2.29, "BEEF-vdW": -1.17}, {"member": "C–H* + R–C≡CH → C–CH=CHR*", "rev-vdW-DF2": -2.64, "r²SCAN+rVV10": -2.72, "optB88-vdW": -3.23, "BEEF-vdW": -2.04}], "agreement": {"margin": 0.1, "all methods": {"on_each_member's_sign": {"agree": 2, "disagree": 0}, "on_each_pair's_order": {"agree": 1, "disagree": 0}}, "r²SCAN+rVV10 against rev-vdW-DF2": {"on_each_member's_sign": {"agree": 2, "disagree": 0}, "on_each_pair's_order": {"agree": 1, "disagree": 0}, "mean_difference": -0.07, "mean_absolute_difference_as_percent_of_the_mean_size": 3.2, "mean_absolute_difference_in_changes_between_members_as_percent_of_their_mean_size": 2.1}, "optB88-vdW against rev-vdW-DF2": {"on_each_member's_sign": {"agree": 2, "disagree": 0}, "on_each_pair's_order": {"agree": 1, "disagree": 0}, "mean_difference": -0.595, "mean_absolute_difference_as_percent_of_the_mean_size": 27.5, "mean_absolute_difference_in_changes_between_members_as_percent_of_their_mean_size": 1.1}, "BEEF-vdW against rev-vdW-DF2": {"on_each_member's_sign": {"agree": 2, "disagree": 0}, "on_each_pair's_order": {"agree": 1, "disagree": 0}, "mean_difference": 0.56, "mean_absolute_difference_as_percent_of_the_mean_size": 25.9, "mean_absolute_difference_in_changes_between_members_as_percent_of_their_mean_size": 8.4}}}, {"quantity": "the change of work function, in eV", "methods_and_checks": ["Plane-wave PAW DFT in VASP 6.6.1, at 0 K with no vibrations. rev-vdW-DF2 relaxed the structures, and r²SCAN+rVV10, optB88-vdW and BEEF-vdW are single points on those. These calculations missed our marks against measured monolayers, as their changes of work function are off by 69 to 87%, mostly too negative, and their energies are unchecked. A second, harder search of 55 random layers found a packing over 0.1 eV lower for 3 of them, by up to 0.3 eV (16%). It moved their changes of work function, which depend strongly on the packing, by about 0.14 eV (12%) on average, and by up to 1.6 eV."], "members": [{"member": "C–H* + R–CH=CH₂ → C–CH₂CH₂R*", "rev-vdW-DF2": -0.39, "r²SCAN+rVV10": -0.34, "optB88-vdW": -0.37, "BEEF-vdW": -0.37}, {"member": "C–H* + R–C≡CH → C–CH=CHR*", "rev-vdW-DF2": -0.48, "r²SCAN+rVV10": -0.43, "optB88-vdW": -0.45, "BEEF-vdW": -0.45}], "agreement": {"margin": 0.3, "all methods": {"on_each_member's_sign": {"agree": 2, "disagree": 0}, "on_each_pair's_order": {"agree": 0, "disagree": 0, "too_close_to_tell": 1}}, "r²SCAN+rVV10 against rev-vdW-DF2": {"on_each_member's_sign": {"agree": 2, "disagree": 0}, "on_each_pair's_order": {"agree": 0, "disagree": 0, "too_close_to_tell": 1}, "mean_difference": 0.05, "mean_absolute_difference_as_percent_of_the_mean_size": 11.5, "mean_absolute_difference_in_changes_between_members_as_percent_of_their_mean_size": null}, "optB88-vdW against rev-vdW-DF2": {"on_each_member's_sign": {"agree": 2, "disagree": 0}, "on_each_pair's_order": {"agree": 0, "disagree": 0, "too_close_to_tell": 1}, "mean_difference": 0.025, "mean_absolute_difference_as_percent_of_the_mean_size": 5.7, "mean_absolute_difference_in_changes_between_members_as_percent_of_their_mean_size": null}, "BEEF-vdW against rev-vdW-DF2": {"on_each_member's_sign": {"agree": 2, "disagree": 0}, "on_each_pair's_order": {"agree": 0, "disagree": 0, "too_close_to_tell": 1}, "mean_difference": 0.025, "mean_absolute_difference_as_percent_of_the_mean_size": 5.7, "mean_absolute_difference_in_changes_between_members_as_percent_of_their_mean_size": null}}}]}